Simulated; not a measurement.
{"property": "binding of a point defect to a dislocation", "host": "Ta", "host_structure": "bcc", "dislocation": "⟨100⟩ edge dislocation", "burgers_vector": "⟨100⟩, 3.28 Å long", "line": "⟨011⟩", "glide_plane": "{011}", "defect": "Ga in place of Ta", "series": ["Substitutes for Ta, and its vacancy, at the ⟨100⟩ edge dislocation in Ta, by defect", "Ga in place of Ta at the dislocations of Ta, by dislocation", "Substitutional Ga at the ⟨100⟩ edge dislocation in bcc elements, by host"], "definition": "The defect's energy in the perfect crystal less that at its best place found at the core, each over the same cell without it, so that a positive value means attraction. The defect is defined by the atoms added and removed, and may take any shape.", "cell": "A periodic cell of 408 atoms, 9.3 Å long along the line, has two straight dislocations of opposite sign. Each lies 19 Å from the nearest other, and the cell was strained to cancel its mean normal stresses across the line, which leaves shear stresses of up to 0.1 GPa. One dislocation takes the defect.", "method": "Plane-wave PAW DFT in our DFT code, at 0 K, with no vibrations or spin–orbit coupling. Every run has a cutoff of 330 eV (the middle of its fade, and below the program's default for many elements), with our DFT code's larger frozen core for Ta, and Gaussian smearing of 0.25 eV. PBEsol relaxed the structures, at its own lattice. The values in r²SCAN and RPBE are single points on those, scaled to each one's own volume. Each supercell's energy follows our DFT code's search for lower electronic states, magnetic ones included. The reference is a perfect supercell of 252 atoms with the same length along the line. Forces are under 0.02 eV/Å, with the atoms over 11 Å across the line from the defect held, on a 1×1×2 k-mesh that is shifted by a quarter step. Half-shifted meshes of 2×2×7 and 3×3×7 in the two cells, run from the same moments with no new search, change PBEsol's binding by +0.02 eV, which is added to each method's value. They also decide between places within 0.08 eV.", "search": "At the core the learned potential PET-MAD made 47 relaxations, from unlike sites and from random leaps. DFT relaxed 4 structures: the lowest of those and some sites picked for their strain or bonding. The perfect crystal was searched likewise, with 1 in DFT.", "known_errors": "This kind of calculation narrowly missed its check against measurements. r²SCAN gave 9 of 13 bindings within a factor of 1.5 (median error 18%), while H in Al, N in Fe, O in Ta and Ag in Al were 36 to 70% too weak. Differences between like cases had 13 of 16 signs right, but a median error of 53%, where 50% was allowed. That covers only the hosts Al, Fe, Ni, Cu, Ag, Ta and W. In a test with embedded-atom potentials, this cell bound a vacancy 25% more strongly in W and 1% more strongly in Fe than a cell over twice as wide. In 5 DFT repeats, a line at least half as long again changed the binding by 0.015 eV (3%) on average. In 11 random cases, a search twice as wide and from another seed changed none by over 0.03 eV (3%). On nine bindings in Al, Cu, Mo and W, eight of them in smaller cells, r²SCAN in VASP differed by 0.012 eV (2%) on average, and by at most 0.035 eV (9%). On 27 in Al, Nb and Ta it differed by 0.029 eV (4%) on average, and most for Fe, whose moments differed too: by 0.12 eV (14%) in Ta, and by 0.23 eV in Nb, where our DFT code found no binding. In 58 tests of r²SCAN, PBEsol and RPBE on small cells, these settings gave forces within 0.5% of those at 600 eV with the default cores.", "binding_energy_eV": {"PBEsol": 1.5, "r²SCAN": 1.58, "RPBE": 1.41}, "agreement": "All find attraction. They span 0.17 eV, or 11% of their mean size.", "by_place": {"about": "PBEsol's binding at each unlike place that it relaxed, on the relaxations' mesh, plus the finer meshes' change of the best place's binding. So the other rows can be 0.1 eV off.", "columns": ["x from the core's middle (Å)", "y", "the clean site's volume (% over the crystal's)", "nearest atoms", "binding (eV)"], "rows": [[0.4, -1.2, -9.6, "11 Ta at 2.65–3.12 Å", 1.5], [-1.2, -1.2, -3.0, "11 Ta at 2.64–3.15 Å", 1.45], [-13.6, -0.2, 0.0, "14 Ta at 2.84–3.31 Å", -0.02, "between the dislocations"], [0.9, 1.7, 23.6, "8 Ta at 2.65–3.22 Å", -0.05]]}, "structures_in_PBEsol": {"about": "Of the main states. Atoms are given in Å from the guest, with z along the line, and at the core y normal to {011}. The crystal's nearest neighbours are 2.84 Å apart. A Löwdin charge depends on its basis, and suits only a comparison of the two places.", "clean_core": {"atoms_unlike_the_crystal's_by_common_neighbour_analysis_in_4.64_ang_of_line": {"other": 10}}, "at_the_core": {"ang_from_the_core's_middle": 1.3, "side": "the extra half-plane's (compressed)", "clean_site's_Voronoi_volume_percent_over_the_crystal's": -9.6, "nearest_atoms": "11 Ta at 2.65–3.12 Å", "ang_off_its_site": 0.09, "host_atoms_that_moved_over_0.3_bonds": 0, "Lowdin_charge_e": -0.78, "moment_added_to_the_cell_muB": 0.0, "atoms": ["Ga 0.00 0.00 0.00", "Ta 1.59 -2.11 0.00", "Ta -1.60 -2.12 0.00", "Ta 0.07 2.66 -0.01", "Ta -1.38 0.31 -2.26", "Ta -1.38 0.31 2.26", "Ta 1.32 0.43 2.29", "Ta 1.32 0.43 -2.30", "Ta 2.75 0.55 0.00", "Ta -2.77 0.54 0.00", "Ta 0.00 -2.11 2.30", "Ta 0.00 -2.11 -2.31"]}, "in_the_perfect_crystal": {"nearest_atoms": "14 Ta at 2.85–3.28 Å", "ang_off_its_site": 0.0, "host_atoms_that_moved_over_0.3_bonds": 0, "Lowdin_charge_e": -0.78, "moment_added_to_the_cell_muB": 0.0, "atoms": ["Ga 0.00 0.00 0.00", "Ta 1.65 2.33 0.00", "Ta 1.64 0.00 -2.33", "Ta 1.64 0.00 2.33", "Ta -1.65 -0.01 2.33", "Ta -1.65 -2.33 0.00", "Ta -1.65 0.00 -2.33", "Ta -1.65 2.33 0.00", "Ta 1.65 -2.34 0.00", "Ta 3.27 0.00 0.00", "Ta 0.00 2.32 2.32", "Ta -3.28 0.00 0.00", "Ta 0.00 2.32 -2.32", "Ta 0.00 -2.32 -2.32", "Ta 0.00 -2.32 2.32"]}}, "run_times": ["PBEsol relaxation of the host alone in the dipole's cell, with a search for lower electronic states, in our DFT code (408 atoms): 94 s on one H100.", "a search of a defect's sites and shapes, with the learned potential PET-MAD, 2 runs (252 to 408 atoms): 72 to 282 s each on 16 vCPUs (AMD EPYC).", "PBEsol relaxation of the defect in the dipole's cell, with a search for lower electronic states, in our DFT code, 4 runs (408 atoms): 89 to 94 s each on one H100.", "PBEsol single point of the host alone in the dipole's cell, on a finer mesh, in our DFT code (408 atoms): 31 s on one H100.", "PBEsol single point of the defect in the dipole's cell, on a finer mesh, in our DFT code, 2 runs (408 atoms): 29 s each on one H100.", "r²SCAN single point of the defect in the dipole's cell, with a search for lower electronic states, in our DFT code (408 atoms): 136 s on one H100.", "r²SCAN single point of the host alone in the dipole's cell, with a search for lower electronic states, in our DFT code (408 atoms): 131 s on one H100.", "RPBE single point of the defect in the dipole's cell, with a search for lower electronic states, in our DFT code (408 atoms): 71 s on one H100.", "RPBE single point of the host alone in the dipole's cell, with a search for lower electronic states, in our DFT code (408 atoms): 87 s on one H100.", "PBEsol relaxation of the host alone in the perfect supercell, with a search for lower electronic states, in our DFT code (252 atoms): 33 s on one H100.", "PBEsol relaxation of the defect in the perfect supercell, with a search for lower electronic states, in our DFT code (252 atoms): 35 s on one H100.", "PBEsol single point of the host alone in the perfect supercell, on a finer mesh, in our DFT code (252 atoms): 27 s on one H100.", "PBEsol single point of the defect in the perfect supercell, on a finer mesh, in our DFT code (252 atoms): 24 s on one H100.", "r²SCAN single point of the defect in the perfect supercell, with a search for lower electronic states, in our DFT code (252 atoms): 54 s on one H100.", "r²SCAN single point of the host alone in the perfect supercell, with a search for lower electronic states, in our DFT code (252 atoms): 57 s on one H100.", "RPBE single point of the defect in the perfect supercell, with a search for lower electronic states, in our DFT code (252 atoms): 32 s on one H100.", "RPBE single point of the host alone in the perfect supercell, with a search for lower electronic states, in our DFT code (252 atoms): 38 s on one H100."]}